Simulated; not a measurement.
{"property": "ideal tensile strength", "host": "ZrAl3", "host_structure": "D0₂₃", "load": "tension along [1 0 0]", "series": ["Ideal strengths of D0₂₃ ZrAl3", "The ideal strength of D0₂₃ crystals in tension along [1 0 0]"], "definition": "The crystal is stretched along [1 0 0], which is z, with its atoms and the other five stresses relaxed. The x axis is along [0 1 0]. The ideal strength is the first peak of the true stress against the engineering strain, along a path that keeps the cell's periodicity and the symmetry that the load leaves. It is an upper bound for a crystal with no defects, and real ones usually fail far below it.", "method": "r²SCAN, PBEsol and RPBE each relaxed the crystal and followed its own path, in VASP 6.6.1 (a patched build), in a cell of 8 atoms with 576 k-points and Methfessel–Paxton smearing of 0.2 eV. All values are from plane waves to 600 eV and the PAW datasets Zr_sv_GW and Al. Stresses were corrected for the basis's Pulay stress. An optimiser of ours relaxed whatever the load's symmetry leaves free, until what was left should change the stress by about 1% or 0.02 GPa, though a point, even the peak, can be some 6% high where the crystal is about to give way. The highest point was then nudged, within that symmetry, and relaxed again more tightly. A fall of under 2% or 0.12 GPa isn't counted as a peak. The peak is the highest calculated point, so its strain can be off by half a step, and its stress can be about 2% low. The runs had no spin, and at the highest stress a start from parallel moments found no lower state. r²SCAN's path was tested near its highest stress, and further back if it was unstable there. The test took the phonons by finite displacements (Phonopy), at the 4 wavevectors of a supercell of 32 atoms with 128 k-points, and long waves in every direction from the elastic constants under that stress. It misses instabilities at other wavevectors, and any that has healed by that strain. Wavevectors are in the conventional cell's reciprocal vectors. There is no spin–orbit coupling, zero-point motion or temperature.", "known_errors": "On the cases calculated so far, the main method missed its check against published measurements, most of them taken from abstracts or at second hand: the limit in tension should be at least the strength of the best whiskers, nanowires and sheets, and was 2.4 times that at the median of 31 axes. But it was over 10% below in 5, mostly fcc metals along [1 1 0], whose measurements are themselves doubtful. Over all, the order was right in 84% of the pairs whose measurements differ by over 30%. In a sample of cases, a finer k-mesh with less smearing moved most peaks by under 1%, but several metals' by up to 7%. Where a curve pauses, the mesh can also decide whether that pause counts as the first peak, and so change the value severalfold. Single points in a second code, our DFT code, on the same structures gave most peak stresses within 2%, and all over 1 GPa within 6%. A metal's first slope is less certain than its peak. ", "peak_stress_GPa": {"r2SCAN": 22.2, "PBEsol": 20.7, "RPBE": 18.8}, "agreement": "The methods span 3.4 GPa, or 17% of their mean size.", "strain_at_the_peak_percent": {"r2SCAN": 20.0, "PBEsol": 20.0, "RPBE": 20.0}, "how_the_path_ends": {"r2SCAN, PBEsol and RPBE": "The stress passes through a smooth peak."}, "earlier_instability": "In r²SCAN the path becomes unstable at about 12.3% strain and 18.8 GPa, which is 84% of its highest stress, by a soft phonon at q = (0, 0, 1). Beyond that the crystal would leave this path. It may fail there, or turn into a less symmetric form that carries more, which wasn't followed.", "peak_stress_over_modulus_under_this_load_r2SCAN": 0.111, "unstrained_crystal": {"space_group": "I4/mmm (139)", "conventional_cell_to_which_the_indices_refer": {"r2SCAN": {"a_ang": 3.999, "c_ang": 17.208}, "PBEsol": {"a_ang": 3.988, "c_ang": 17.178}, "RPBE": {"a_ang": 4.041, "c_ang": 17.424}}, "modulus_under_this_load_from_the_elastic_constants_r2SCAN_GPa": 201, "the_same_from_a_parabola_through_the_path's_first_three_points_r2SCAN_GPa": 202, "structure_r2SCAN": {"cell_ang": [[2.0, 8.604, -2.0], [-2.0, 8.604, 2.0], [2.0, -8.604, 2.0]], "atoms_ang": ["Zr 0.000 2.043 0.000", "Zr 0.000 15.165 0.000", "Al 2.000 0.000 0.000", "Al 0.000 0.000 2.000", "Al 2.000 4.302 0.000", "Al 0.000 4.302 2.000", "Al 0.000 6.443 0.000", "Al 0.000 10.765 0.000"]}}, "path_r2SCAN": {"columns": ["strain_percent", "stress_GPa", "energy_meV_per_atom", "volume_change_percent", "strain_along_x_percent", "strain_along_y_percent", "the_Al–Al_bond_that_stretches_most_ang"], "rows": ["0.0 | 0.0 | 0.0 | 0.0 | 0.0 | 0.0 | 2.944", "1.0 | 2.0 | 1.1 | 0.6 | -0.3 | -0.1 | 2.957", "2.5 | 4.89 | 6.6 | 1.5 | -0.6 | -0.3 | 2.975", "5.0 | 9.32 | 25.5 | 3.1 | -1.2 | -0.6 | 3.007", "7.5 | 13.1 | 55.1 | 4.8 | -1.8 | -0.8 | 3.041", "10.0 | 16.4 | 93.7 | 6.3 | -2.3 | -1.0 | 3.078", "12.5 | 19.0 | 139.6 | 8.0 | -2.8 | -1.2 | 3.117", "15.0 | 20.6 | 190.5 | 9.6 | -3.3 | -1.4 | 3.158", "17.5 | 21.6 | 244.2 | 11.0 | -3.8 | -1.8 | 3.203", "20.0 | 22.2 | 299.7 | 12.5 | -4.6 | -1.7 | 3.244", "21.2 | 22.2 | 327.6 | 13.1 | -5.4 | -1.5 | 3.266"]}, "tests_of_stability_r2SCAN": {"columns": ["strain_percent", "lowest_phonon", "stiffness_of_the_softest_long_wave_GPa"], "rows": ["10.0 | 1.35 THz at q = (0, 0, 1) | 30.1", "12.5 | 0.39i THz at q = (0, 0, 1) | -0.1", "15.0 | 1.06i THz at q = (0, 0, 1) | -30.3", "17.5 | 1.13i THz at q = (0, 0, 1) | -26.0"]}, "path_PBEsol_strain_percent_and_stress_GPa": "0.0 0.0; 1.0 1.9; 2.5 4.66; 5.0 8.87; 7.5 12.5; 10.0 15.6; 12.5 18.0; 15.0 19.6; 17.5 20.5; 20.0 20.7; 20.6 20.6", "path_RPBE_strain_percent_and_stress_GPa": "0.0 -0.01; 1.0 1.75; 2.5 4.3; 5.0 8.17; 7.5 11.5; 10.0 14.3; 12.5 16.3; 15.0 17.7; 17.5 18.5; 20.0 18.8; 20.6 18.7", "at_the_highest_stress_r2SCAN": {"space_group": "Immm (71)", "stresses_xx_yy_zz_yz_xz_xy_GPa_tension_positive": [0.01, 0.0, 22.2, 0.0, 0.0, 0.0], "bonds_in_the_cell_with_their_lengths_unstrained_and_here_ang": ["4 Al–Al: 2.94 to 3.24", "4 Zr–Al: 3.02 to 3.30", "4 Zr–Al: 2.86 to 3.11", "8 Zr–Al: 2.83 to 3.07", "8 Al–Al: 2.83 to 3.06", "4 Al–Al: 2.93 to 3.14", "4 Al–Al: 2.94 to 2.90", "4 Zr–Al: 3.02 to 2.93", "4 Zr–Al: 2.86 to 2.75", "4 Al–Al: 2.93 to 2.81"], "structure": {"cell_ang": [[1.907, 8.459, -2.399], [-1.907, 8.459, 2.399], [1.907, -8.459, 2.399]], "atoms_ang": ["Zr 0.000 1.982 0.000", "Zr 0.000 14.935 0.000", "Al 1.907 0.000 0.000", "Al 0.000 0.000 2.399", "Al 1.907 4.208 0.000", "Al 0.000 4.251 2.399", "Al 0.000 6.275 0.000", "Al 0.000 10.642 0.000"]}}, "run_times": ["r²SCAN relaxation of the crystal, in VASP (8 atoms): 1,007 s on 32 vCPUs (Intel Xeon).", "r²SCAN relaxations along the path, in VASP, 3 runs (8 atoms): 1,025 to 3,253 s each on 32 vCPUs (AMD EPYC, Intel Xeon).", "r²SCAN single point at the peak, and a trial of moments, in VASP (8 atoms): 488 s on 32 vCPUs (AMD EPYC).", "r²SCAN phonons and stiffness of the unstrained crystal, in VASP (32 atoms): 8,121 s on 32 vCPUs (Intel Xeon).", "r²SCAN phonons and stiffness of the strained crystal, in VASP, 4 runs (32 atoms): 8,624 to 15,378 s each on 32 vCPUs (AMD EPYC, Intel Xeon).", "PBEsol relaxation of the crystal, in VASP (8 atoms): 119 s on 32 vCPUs (AMD EPYC).", "PBEsol relaxations along the path, in VASP, 2 runs (8 atoms): 808 to 1,623 s each on 32 vCPUs (AMD EPYC).", "RPBE relaxation of the crystal, in VASP (8 atoms): 197 s on 32 vCPUs (AMD EPYC).", "RPBE relaxations along the path, in VASP, 2 runs (8 atoms): 745 to 1,240 s each on 32 vCPUs (AMD EPYC, Intel Xeon)."]}